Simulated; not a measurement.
{"step": "Ti(CH3)2(Cp)* → Ti(CH3)(Cp)* + CH3*", "abbreviations": {"Cp": "cyclopentadienyl, C5H5"}, "face": "C49-TiSi₂(021)", "method": "r²SCAN+rVV10 single points in two plane-wave PAW programs, our DFT code and VASP 6.6.1 (at 600 eV, mostly on its GW or hard potentials, with real-space projectors and from a rough start in RPBE), on a saddle and the minima on its two sides, as rev-vdW-DF2 made them from a learned potential's path. They share the slab of 90 atoms, the k-mesh and the smearing. Both values are without spin, so that they can be compared. rev-vdW-DF2 found no moment at the saddle, though r²SCAN may have a lower, magnetic state. The minima needn't be the lowest states of the reactants and products, and a star marks what is adsorbed. This tests the programs, and says nothing of the functional's own error.", "bonded": {"before": "Ti to 2 Si; C to 1 Si", "top": "Ti to 3 Si and 1 Ti; C to 1 Si", "after": "Ti to 2 Si and 1 Ti; C to 1 Si (×2)"}, "top_above_the_minimum_before_it_eV": {"our DFT code": 0.269, "VASP": 0.271, "difference": "0.002 eV, 0.7% of their mean size"}, "top_above_the_minimum_after_it_eV": {"our DFT code": 0.67, "VASP": 0.67, "difference": "0.000 eV, 0.0% of their mean size"}, "run_times": ["r²SCAN+rVV10 single point on a slab in our DFT code, with a search for lower electronic states, 3 runs (109 atoms): 305 to 733 s each on 16 vCPUs (Intel Xeon)."]}